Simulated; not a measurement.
{"title": "Ordered monolayers of R–SH (R = 11-hydroxyundecyl) on bare Cu₂O(111)", "method": "Plane-wave PAW DFT in VASP 6.6.1, at 0 K with no vibrations. rev-vdW-DF2 relaxed the structures, and r²SCAN+rVV10, optB88-vdW and BEEF-vdW are single points on those. The three vdW-DFs use VASP's recommended PAW datasets at 500 eV, and r²SCAN+rVV10 harder ones at 600 eV. The single points have real-space projectors, a dipole correction and on a metal a finer mesh of k-points than the relaxations. Smearing is Gaussian, of 0.15 eV on a metal and otherwise 0.03, and energies are extrapolated to none. At each density, rigid molecules with extended chains were packed from random starts, the learned potential PET-MAD-S with D3 relaxed and varied the best of those, and DFT relaxed the lowest few. The free molecule is the lowest of up to four conformers, with its chain extended. A second search on the potential began from the lowest arrangements of the heads and their protons that it had found with ethyl tails.", "known_errors": "This kind of calculation missed our marks against measured monolayers, each of which was compared at its measured density, or else at the one with the lowest energy per molecule. For 33 layers the change of work function was off by 0.5 to 0.6 eV (69 to 87%, by the functional), mostly too negative, which is about as poor as guessing one value. Only 8 of those were measured from a clean face, and there rev-vdW-DF2 was off by 0.4 eV (56%). The tilts of 22 were off by 23° (109%), mostly too large. The thicknesses of 13 were off by 18%, and the densities of 18 by 19%, both mostly too small. The energies are unchecked. A second, harder search of 55 random layers found a packing over 0.1 eV lower for 3 of them, by up to 0.3 eV (16%). It moved their changes of work function, which depend strongly on the packing, by about 0.14 eV (12%) on average, and by up to 1.6 eV. Finer k-points moved 16 layers' energies by at most 0.02 eV (0.3% on average). The layer is a perfect crystal with at most three molecules in its cell, on a flat face. So small a cell can space the heads unevenly, which overstates a layer's crowding. A real layer has disordered chains, domains and pinholes, and may rebuild the face, as thiolates do on Cu, Ag and Au by binding adatoms. The search started from the stated form of the head, with acidic protons free to move, so another form may be lower. No barrier to forming the layer, or to its falling apart, was calculated. The energies leave out the entropy that a gas loses on binding, and any solvent, so they don't by themselves say which density forms. ", "face": {"name": "bare Cu₂O(111)", "made": "The slab was cut from the bulk crystal, with 4 trilayers, of which the lowest 2 are held. Its back is bare and relaxed. It keeps the lattice constants of r²SCAN+rVV10, and was relaxed again in each layer's own cell.", "reference": "In some cells the clean face takes another form, which in rev-vdW-DF2 lowers its energy by 0.13 eV per nm², and changes its work function by -0.13 eV. The energies and changes of work function all count from that form, whose gain per area and vacuum level are from runs in one such cell.", "caveat": "This is the stoichiometric face, whose singly bonded Cu have sunk sideways, 1.6 Å from their sites, and move easily. A face without them may be more stable, and wasn't tried."}, "molecule": {"formula": "C₁₁H₂₄OS", "smiles": "SCCCCCCCCCCCO", "R": "11-hydroxyundecyl"}, "equation": "R–SH → RS* + H*", "notation": "* marks what is on the face, and a negative energy is downhill from the clean face and the gas. The H* is on one of the face's anions. A tilt is from the face's normal, and the thickness runs from the clean face's highest atom to each molecule's highest, both other than H, and is averaged over the cell's molecules. The change of work function is that of the vacuum level over the face, against that under the slab. It leaves out band bending.", "layers": [{"molecules_per_nm²": 4.84, "area_per_molecule_Å²": 20.7, "molecules_in_the_cell": 3, "k_points": "2×3", "energy_of_the_equation_per_molecule_eV": {"rev-vdW-DF2": -2.62, "r²SCAN+rVV10": -2.78, "optB88-vdW": -3.04, "BEEF-vdW": -2.18}, "energy_per_area_in_rev-vdW-DF2_eV_per_nm²": -12.7, "tilt_of_each_tail_degrees": [32, 31, 31], "thickness_Å": 14.6, "gauche_bonds_within_the_cell's_tails": 0, "each_molecule's_bonds_to_the_face_Å": ["S–Cu 2.16, S–Cu 2.17", "S–Cu 2.16, S–Cu 2.18", "S–Cu 2.15, S–Cu 2.19"], "packings_relaxed_with_the_potential": 459, "DFT's_other_packings_above_it_eV_per_molecule": [0.05, 0.15], "doubts": ["Some of these results are doubtful; see the notes after them."], "notes_on_the_results": {"doubts": ["The molecules have pulled 1 Cu a cell out of the face, so they may go on to etch it."]}}, {"molecules_per_nm²": 3.23, "area_per_molecule_Å²": 31.0, "molecules_in_the_cell": 1, "k_points": "3×3", "energy_of_the_equation_per_molecule_eV": {"rev-vdW-DF2": -2.54, "r²SCAN+rVV10": -2.73, "optB88-vdW": -2.93, "BEEF-vdW": -2.25}, "energy_per_area_in_rev-vdW-DF2_eV_per_nm²": -8.2, "tilt_of_each_tail_degrees": [52], "thickness_Å": 10.8, "gauche_bonds_within_the_cell's_tails": 0, "each_molecule's_bonds_to_the_face_Å": ["S–Cu 2.18, S–Cu 2.19"], "packings_relaxed_with_the_potential": 188, "DFT's_other_packings_above_it_eV_per_molecule": [0.0, 0.02], "notes_on_the_results": {"doubts": ["One of the face's Cu has moved by 1.7 Å under the layer, and the values include that change of the face."]}}], "between_the_densities": {"molecules_per_nm²_with_the_lowest_energy_per_molecule": {"rev-vdW-DF2": 4.84, "r²SCAN+rVV10": 4.84, "optB88-vdW": 4.84, "BEEF-vdW": 3.23}, "one_density_is_within_0.05_eV_of_the_lowest_in_every_method": false, "energy_of_each_added_molecule_eV": {"from 3.23 to 4.84 per nm²": {"rev-vdW-DF2": -2.8, "r²SCAN+rVV10": -2.9, "optB88-vdW": -3.3, "BEEF-vdW": -2.0}}, "note": "An added molecule's energy is a small difference between two layers, which magnifies their errors several times."}, "structure_of_one_layer": {"molecules_per_nm²": 4.84, "cell_Å": [[0.0, 10.362, 0.0], [-5.982, 0.0, 0.0], [0.0, 0.0, 42.0]], "atoms_Å": ["O -5.47 6.92 1.00 held", "Cu -2.01 4.68 2.22 held", "Cu -0.87 7.84 1.72 held", "Cu -4.03 7.78 1.63 held", "Cu -5.60 5.26 1.69 held", "O -2.49 8.65 2.11 held", "O -3.14 5.58 3.47 held", "Cu -2.94 8.86 3.91 held", "Cu -4.65 6.40 4.16 held", "Cu -1.66 6.41 4.21 held", "Cu -0.22 9.05 4.25 held", "O -0.15 7.29 4.84 held", "O -3.20 9.03 5.77", "Cu -0.19 7.32 6.69", "Cu -4.68 9.86 6.55", "Cu -1.70 9.91 6.46", "Cu -3.23 7.29 6.45", "O -3.25 5.58 7.19", "O -0.22 7.33 8.57", "Cu -3.13 5.33 9.06", "Cu 0.93 10.36 11.09", "Cu -4.45 8.05 8.79", "Cu 2.78 7.21 10.88", "O -2.72 8.74 9.32", "O -2.48 1.74 1.00 held", "Cu -5.00 9.86 2.22 held", "Cu -3.86 2.66 1.72 held", "Cu -1.04 2.60 1.63 held", "Cu -2.60 0.08 1.69 held", "O -5.48 3.47 2.11 held", "O -0.15 0.39 3.47 held", "Cu -5.93 3.68 3.91 held", "Cu -1.66 1.22 4.16 held", "Cu -4.65 1.23 4.21 held", "Cu -3.21 3.87 4.25 held", "O -3.14 2.11 4.84 held", "O -0.26 3.84 5.76", "Cu -3.20 2.05 6.70", "Cu -1.78 4.70 6.44", "Cu -4.71 4.69 6.42", "Cu -0.23 2.11 6.52", "O -0.21 0.36 7.24", "O -3.24 2.04 8.58", "Cu -0.32 11.28 9.03", "Cu -4.74 3.18 8.72", "Cu -1.67 3.16 8.69", "Cu -3.07 10.55 8.87", "O -0.18 4.39 9.08", "S -0.36 12.11 11.03", "C -1.83 11.45 11.94", "C -1.83 11.93 13.39", "C -3.03 11.37 14.16", "C -3.11 11.80 15.62", "C -4.31 11.18 16.33", "C -4.44 11.59 17.80", "C -5.65 10.96 18.49", "C -5.80 11.36 19.95", "C -7.01 10.71 20.62", "C -7.15 11.03 22.11", "C -8.35 10.31 22.73", "O -8.39 10.38 24.16", "H -2.73 11.82 11.40", "H -1.83 10.35 11.88", "H -1.83 13.03 13.42", "H -0.88 11.61 13.88", "H -3.96 11.66 13.63", "H -3.00 10.26 14.10", "H -2.18 11.51 16.14", "H -3.16 12.90 15.68", "H -4.24 10.07 16.26", "H -5.24 11.45 15.79", "H -4.51 12.69 17.87", "H -3.52 11.31 18.34", "H -5.58 9.85 18.42", "H -6.57 11.23 17.93", "H -4.88 11.08 20.51", "H -5.88 12.46 20.03", "H -6.95 9.61 20.50", "H -7.93 11.02 20.09", "H -7.25 12.12 22.27", "H -6.23 10.72 22.65", "H -8.34 9.25 22.40", "H -9.29 10.75 22.35", "H -7.86 9.63 24.50", "S 3.42 5.15 11.14", "C 2.01 4.44 12.11", "C 2.02 4.85 13.57", "C 0.80 4.30 14.31", "C 0.71 4.73 15.77", "C -0.51 4.15 16.49", "C -0.62 4.57 17.96", "C -1.83 3.96 18.68", "C -1.93 4.37 20.15", "C -3.13 3.75 20.86", "C -3.25 4.19 22.33", "C -4.43 3.55 23.03", "O -4.61 4.20 24.30", "H 1.07 4.77 11.63", "H 2.07 3.34 12.00", "H 2.05 5.95 13.65", "H 2.95 4.49 14.06", "H -0.12 4.62 13.78", "H 0.80 3.19 14.25", "H 1.63 4.43 16.31", "H 0.68 5.84 15.83", "H -0.48 3.05 16.43", "H -1.43 4.46 15.96", "H -0.67 5.67 18.03", "H 0.31 4.27 18.49", "H -1.78 2.86 18.60", "H -2.75 4.26 18.15", "H -1.00 4.08 20.67", "H -1.99 5.47 20.22", "H -3.07 2.65 20.81", "H -4.06 4.03 20.32", "H -3.36 5.29 22.38", "H -2.32 3.94 22.88", "H -4.26 2.47 23.17", "H -5.35 3.67 22.41", "H -5.13 3.61 24.88", "S 1.63 8.61 12.12", "C 0.05 7.83 12.70", "C -0.25 8.32 14.11", "C -1.47 7.67 14.75", "C -1.63 8.10 16.21", "C -2.83 7.47 16.92", "C -2.94 7.88 18.38", "C -4.13 7.26 19.11", "C -4.21 7.69 20.58", "C -5.39 7.11 21.35", "C -5.47 7.65 22.78", "C -6.67 7.13 23.55", "O -6.95 7.92 24.73", "H -0.76 8.08 11.99", "H 0.18 6.74 12.68", "H -0.37 9.42 14.10", "H 0.64 8.13 14.74", "H -2.38 7.92 14.18", "H -1.38 6.57 14.70", "H -0.71 7.85 16.77", "H -1.72 9.21 16.26", "H -2.75 6.37 16.85", "H -3.76 7.74 16.38", "H -3.01 8.99 18.45", "H -2.00 7.62 18.91", "H -4.06 6.16 19.05", "H -5.07 7.54 18.60", "H -3.26 7.41 21.09", "H -4.25 8.80 20.62", "H -5.33 6.01 21.35", "H -6.33 7.36 20.82", "H -5.52 8.75 22.75", "H -4.54 7.40 23.33", "H -6.53 6.07 23.83", "H -7.58 7.20 22.95", "H -6.19 7.85 25.34", "H -0.22 6.37 8.83", "H -1.92 8.36 8.88", "H -0.29 4.42 10.06"]}, "run_times": ["rev-vdW-DF2 relaxation of a molecule in VASP, with the learned potential PET-MAD-S choosing the steps, 4 runs (37 atoms): 345 to 493 s each on 32 vCPUs (AMD EPYC, Intel Xeon).", "single points of a molecule in VASP, in rev-vdW-DF2, optB88-vdW, BEEF-vdW (37 atoms): 361 s on 32 vCPUs (AMD EPYC).", "single points of a molecule in VASP, in r²SCAN+rVV10 (37 atoms): 386 s on 32 vCPUs (Intel Xeon).", "search over packings with the learned potential PET-MAD-S and D3, 7 runs (75 to 159 atoms): 656 to 2,165 s each on 32 vCPUs (AMD EPYC, Intel Xeon).", "rev-vdW-DF2 relaxation in VASP, with the learned potential PET-MAD-S choosing the steps, 6 runs (61 to 159 atoms): 419 to 2,559 s each on 32 vCPUs (AMD EPYC, Intel Xeon).", "rev-vdW-DF2 relaxation in VASP, with the learned potential PET-MAD-S choosing the steps, 4 runs (24 to 48 atoms): 1,128 to 16,454 s each on 16 vCPUs (AMD EPYC).", "single points in VASP, in rev-vdW-DF2, optB88-vdW, BEEF-vdW, 2 runs (61 to 159 atoms): 457 to 1,232 s each on 32 vCPUs (AMD EPYC).", "single points in VASP, in r²SCAN+rVV10, 4 runs (24 to 159 atoms): 332 to 900 s each on 32 vCPUs (AMD EPYC).", "single points in VASP, in rev-vdW-DF2, with spin, 2 runs (61 to 159 atoms): 476 to 980 s each on 32 vCPUs (AMD EPYC).", "single points in VASP, in rev-vdW-DF2, optB88-vdW, BEEF-vdW, 2 runs (24 to 48 atoms): 1,032 to 3,144 s each on 16 vCPUs (AMD EPYC, Intel Xeon).", "search over packings with the learned potential PET-MAD-S and D3, 7 runs (33 to 61 atoms): 146 to 366 s each on 16 vCPUs (AMD EPYC)."]}